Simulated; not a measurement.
{"series": "Pairs of vanadium on a site of Si with a defect on a site of C in 4H-SiC, at the charge +1", "what_changes": "the partner", "about": "These values are gathered from the members' own records, and the series may have further members that aren't given here. A pair of members is compared in the methods that have both. The methods disagree on it if two put it in opposite orders, each by more than any stated margin, and it's otherwise too close to tell if one is within that margin. Signs are counted likewise. A percentage is null where the mean size is within the margin. Agreement between methods doesn't show that they're right.", "quantities": [{"quantity": "the relaxation volume with the Fermi level tied to the conduction band's edge, in Å³", "methods_and_checks": ["Plane-wave PAW DFT, from supercells' stresses, with each method on its own lattice. Against measurements, and as a share of their mean size, HSE06 missed the volumes of 12 dopants in Si, Ge, GaAs and diamond by 20% on average, the pressure shifts of 16 levels in Si, Ge, GaAs and InP by 19%, and the traceless dipoles of 6 defects in Si and diamond by 26%, with every clear sign right. Most of those levels' shifts are largely the band's own. No other host was checked, and so no oxide or nitride."], "members": [{"member": "Cl on a site of C", "HSE06": 15.3, "DD-r²SCAN": 15.6, "r²SCAN": 15.5}, {"member": "P on a site of C", "HSE06": 13.5, "DD-r²SCAN": 13.8, "r²SCAN": 13.8}, {"member": "S on a site of C", "HSE06": 13.3, "DD-r²SCAN": 13.6, "r²SCAN": 13.4}, {"member": "Si on a site of C", "HSE06": 15.1, "DD-r²SCAN": 15.5, "r²SCAN": 15.6}, {"member": "a vacancy of C", "HSE06": 0.7, "DD-r²SCAN": 0.8, "r²SCAN": 0.3, "HSEsol": 0.2}], "agreement": {"margin": 0.7, "all methods": {"on_each_member's_sign": {"agree": 4, "disagree": 0, "too_close_to_tell": 1}, "on_each_pair's_order": {"agree": 8, "disagree": 0, "too_close_to_tell": 2}}, "DD-r²SCAN against HSE06": {"on_each_member's_sign": {"agree": 4, "disagree": 0, "too_close_to_tell": 1}, "on_each_pair's_order": {"agree": 8, "disagree": 0, "too_close_to_tell": 2}, "mean_difference": 0.28, "mean_absolute_difference_as_percent_of_the_mean_size": 2.4, "mean_absolute_difference_in_changes_between_members_as_percent_of_their_mean_size": 1.9}, "r²SCAN against HSE06": {"on_each_member's_sign": {"agree": 4, "disagree": 0, "too_close_to_tell": 1}, "on_each_pair's_order": {"agree": 8, "disagree": 0, "too_close_to_tell": 2}, "mean_difference": 0.14, "mean_absolute_difference_as_percent_of_the_mean_size": 2.6, "mean_absolute_difference_in_changes_between_members_as_percent_of_their_mean_size": 6.5}}}]}